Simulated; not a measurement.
{"formula": "CsCdCmTe3", "space_group": "Cmcm", "property": "altermagnetism and spin splitting", "method": {"name": "r²SCAN+rVV10", "program": "dft", "known_error": "Its classing of a given order agreed with a second analysis for all 137 antiferromagnets in our tests, so it is as sure as the calculated order and structure."}, "notes": ["The values leave out spin–orbit coupling.", "The remaining notes are on the crystal's structure and ground state.", "Nearly all the compounds of Cm from which the hull is built are copies of like elements' compounds, so a missing competing phase is likelier than usual.", "The gap in r²SCAN+rVV10 is typically 20 to 30% too narrow, by our tests.", "With spin–orbit coupling a gap in r²SCAN+rVV10 is usually too narrow, so it needn't be nearer the real one than the gap without.", "r²SCAN+rVV10 can choose the wrong magnetic order, or give one to a crystal that really has none."], "caution": "The crystal's structure or ground state is in some doubt; see the notes after the results.", "values": {"is_altermagnet": false, "largest_spin_moment_within_a_sphere_μB": 6.84, "best_other_order_less_best_altermagnet_meV_per_magnetic_atom": -3.6}, "structure": {"cell": {"a": 4.55, "b": 16.683, "c": 11.915}, "sites": [["Cs", "4c", 0, 0.2524, 0.25], ["Cd", "4c", 0, 0.5408, 0.25], ["Cm", "4a", 0, 0, 0], ["Te", "4c", 0, 0.9358, 0.25], ["Te", "8f", 0, 0.3734, 0.5486]], "relaxed_in": "r²SCAN+rVV10", "starting_structure": "a guess, made by putting other elements into another crystal's structure, with its cell estimated from like compounds, by learned potentials and a fit to DFT's volumes"}, "ground_state": {"method": "r²SCAN+rVV10", "program": "dft", "energy_above_hull_meV_per_atom": 0, "magnetic_order": "antiferromagnetic"}, "notes_on_the_results": {"notes": ["In the calculated order, spins are opposed in all of the Cm–Cm pairs at 4.55 Å and in all at 5.96 Å. The real crystal's pattern can be another.", "It isn't an altermagnet, since a translation takes one spin's atoms to the other's, which makes the two spins' bands the same at every k-point. Of the orders that were searched, the best altermagnet lies 3.6 meV per Cm higher. That compares the best order of each sort on the structure and k-points of the search's rougher runs, and so leaves out what each gains by relaxing.", "The remaining notes are on the crystal's structure and ground state.", "The ground state's band edges weren't searched for again with spin–orbit coupling, so its gap with that may be too wide."]}}